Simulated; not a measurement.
{"formula": "MgFe5Rh6", "space_group": "Immm", "property": "plasma frequency and Fermi velocity", "method": {"name": "r²SCAN", "program": "The DFT code and BoltzTraP2 26.3.1", "known_error": "In our tests on 28 metals, its plasma frequencies missed the measured ones by 13% in the median and were mostly too high, most of all in the magnets Fe and FeSn, at 1.7 and 2.6 times the measured."}, "notes": ["BoltzTraP2 interpolated the bands from 210 irreducible k-points. The sums over the Fermi surface are at 300 K, without spin–orbit coupling. The plasma frequency is Drude's, unscreened. All electrons are taken to have one mean free path λ, which isn't calculated. Correlations that make electrons heavier are left out.", "These are the figures of the magnetic order that is given, and can change much with that order.", "The remaining notes are on the crystal's structure and ground state.", "r²SCAN can give a metal moments that are too large, or that the real one lacks, and can choose the wrong order."], "caution": "The crystal's structure or ground state is in some doubt; see the notes after the results.", "values": {"plasma_frequency_eV": 4.49, "rms_fermi_velocity_1e5_m_per_s": 4.35, "resistivity_times_mean_free_path_1e-16_ohm_m2": 16.5, "lowest_plasma_frequency_eV": 4.42, "highest_plasma_frequency_eV": 4.59, "resistivity_times_mean_free_path_along_best_axis_1e-16_ohm_m2": 14.2, "resistivity_times_mean_free_path_along_worst_axis_1e-16_ohm_m2": 19.5, "spin_polarisation_of_current_percent": 73}, "structure": {"cell": {"a": 4.257, "b": 6.008, "c": 12.756}, "sites": [["Mg", "2a", 0, 0, 0], ["Fe", "2d", 0.5, 0, 0.5], ["Fe", "4i", 0, 0, 0.3332], ["Fe", "4j", 0.5, 0, 0.1651], ["Rh", "4h", 0, 0.2429, 0.5], ["Rh", "8l", 0, 0.2537, 0.1696]], "relaxed_in": "r²SCAN", "starting_structure": "a guess, made by putting other elements into another crystal's structure, and relaxing or resizing it with learned potentials"}, "ground_state": {"method": "r²SCAN", "program": "dft", "energy_above_hull_meV_per_atom": 0, "magnetic_order": "ferromagnetic"}, "notes_on_the_results": {"notes": ["The plasma frequency is 4.59 eV along b, 4.46 along a and 4.42 along c, with a root mean square of 4.49.", "The resistivity times λ is 14.2 × 10⁻¹⁶ Ω m² along b, 16.7 along a and 19.5 along c, with a harmonic mean of 16.5.", "The mean plasma frequency is 4.18 eV for the majority spin and 1.64 eV for the minority spin, which add in squares. In these sums the two spins have 0.08 and 0.48 states per eV and atom, with root-mean-square velocities of 10.9 and 1.71 × 10⁵ m/s. With one relaxation time, the current's spin polarisation is 73%, in favour of the majority spin.", "The remaining notes are on the crystal's structure and ground state.", "The ground state leaves out spin–orbit coupling, which is strong on Rh, and can change or remove the moments, and with them the order and any gap."]}, "run_times": {"this_property": ["r²SCAN single point with band energies, 3 runs (12 atoms, 540 k-points, spin-polarised): from 28 s (bands at 93 k-points) to 54 s (bands at 320 k-points) on 16 vCPUs (AMD EPYC), summing to 2.0 min.", "BoltzTraP2, band interpolation and Boltzmann transport, 2 runs (12 atoms, 16 bands): 36 s (210 irreducible k-points) and 48 s (93 irreducible k-points) on 4 vCPUs (AMD EPYC).", "Together these used 37 vCPU-minutes."]}}